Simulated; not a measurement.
{"formula": "BaSn(IO3)6", "space_group": "R3", "property": "Bader charges", "method": {"name": "r²SCAN, with Bader's analysis of the density", "program": "our DFT code", "known_error": "In our tests on over 100 crystals, our DFT code's and VASP's mean charges of an element differed by 0.01 e in the median, and by about 0.3 e at most, in perchlorates, where our DFT code's match a calculation with all the electrons."}, "notes": ["Sites are numbered by element in the order of the structure's list, and are given only where an element's atoms differ by 0.05 e or more.", "A Bader charge is not an oxidation state: in a salt it's usually smaller, and in an alloy it also counts how the atoms share the space.", "Our own script averages the atoms' charges, and gives any maximum of the density on a bond between two like atoms of a non-metal or metalloid to those atoms.", "The values leave out spin–orbit coupling.", "The remaining notes are on the crystal's structure and ground state.", "The gap in r²SCAN is typically 20 to 30% too narrow, by our tests."], "values": {"mean_charges_e": {"Ba": 1.73, "Sn": 2.65, "I": 2.71, "O": -1.15}, "charges_of_unlike_sites_e": {"O1": -1.16, "O2": -1.09, "O3": -1.18, "O4": -1.11, "O5": -1.21, "O6": -1.14}, "mean_basin_volumes_Å3": {"Ba": 25.1, "Sn": 9.9, "I": 16.2, "O": 15.4}}, "structure": {"cell": {"a": 11.388, "c": 11.237}, "sites": [["Ba", "3a", 0, 0, -0.0122], ["Sn", "3a", 0, 0, 0.3401], ["I", "9b", 0.0132, 0.6107, 0.1088], ["I", "9b", 0.0665, 0.3507, 0.8843], ["O", "9b", 0.0506, 0.4788, 0.6884], ["O", "9b", 0.0655, 0.5183, 0.446], ["O", "9b", 0.09, 0.1676, 0.4449], ["O", "9b", 0.1378, 0.7605, 0.3], ["O", "9b", 0.1573, 0.0618, 0.2179], ["O", "9b", 0.1944, 0.7833, 0.546]], "relaxed_in": "r²SCAN", "starting_structure": "a guess, made by putting other elements into another crystal's structure, and relaxing or resizing it with learned potentials"}, "ground_state": {"method": "r²SCAN", "program": "our DFT code", "energy_above_hull_meV_per_atom": 0, "magnetic_order": "none"}, "notes_on_the_results": {"notes": ["The basins leave out 3% of the cell, where the density is under 0.001 electrons per bohr³."]}, "run_times": {"this_property": ["Our DFT code, r²SCAN single point with Bader charges (26 atoms, 100 k-points): 31 s on 16 vCPUs (Intel Xeon)."]}}